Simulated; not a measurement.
{"formula": "VTe4At", "space_group": "P-1", "property": "magnetic ground state among collinear orders", "method": {"name": "r²SCAN+rVV10", "program": "dft", "known_error": "On insulators without a U in our tests, it told rightly whether a magnet has a net moment or is an antiferromagnet in 124 of 135, missed measured ordered moments by 0.4 μB on average, and gave an order to 9 of 22 that really have none."}, "notes": ["The moments are spins alone, and a site's is that within a sphere whose radius is about 0.4 of its atom's shortest bond.", "A label such as Te4 counts that element's sites, in the structure's order.", "The values with spin–orbit coupling rest on a further run, with no atom moved and the spins started along c. All the others leave it out.", "Nearly all the compounds of At from which the hull is built are copies of like elements' compounds, so a missing competing phase is likelier than usual.", "Spin–orbit coupling, left out unless a result names it, is strong in At. In our r²SCAN tests it raised four astatides' formation energies by 0.2 eV per At atom, lowered KAtF₄'s by as much, and narrowed the astatides' gaps by up to 0.9 eV.", "The ground state's band edges weren't searched for again with spin–orbit coupling, so its gap with that may be too wide. The ground state's two gaps alone don't show whether spin–orbit coupling has inverted the bands.", "Without a U, the gap in r²SCAN+rVV10 of a compound with moments on an open d shell can be several times too narrow.", "With spin–orbit coupling a gap in r²SCAN+rVV10 is usually too narrow, unless the bands are inverted, so it needn't be nearer the real one than the gap without."], "caution": "Some of these results are doubtful; see the notes after them.", "structure": {"cell": {"a": 7.011, "b": 7.86, "c": 8.415, "alpha": 111.15, "beta": 100.38, "gamma": 104.32}, "sites": [["V", "2i", 0.2806, 0.0033, 0.4983], ["Te", "2i", 0.0163, 0.9033, 0.7028], ["Te", "2i", 0.1157, 0.2985, 0.6553], ["Te", "2i", 0.399, 0.8671, 0.1969], ["Te", "2i", 0.4373, 0.7425, 0.5678], ["At", "2i", 0.2374, 0.3876, 0.0932]], "relaxed_in": "r²SCAN+rVV10", "starting_structure": "a guess, made by putting other elements into another crystal's structure, with its cell estimated from like compounds, by learned potentials and a fit to DFT's volumes"}, "values": {"magnetic_order": "antiferromagnetic", "kind_of_order_is_decided_in_this_method": true, "net_moment_μB_per_formula_unit": 0.0, "site_moments_μB": {"V": [1.36, -1.36], "Te4": [0.09, -0.09], "Te3": [0.09, -0.09], "Te2": [0.05, -0.05], "Te1": [0.07, -0.07]}, "with_spin_orbit": {"sizes_of_spin_moments_μB": {"V": 1.38}}, "without_it_on_the_same_k_points": {"sizes_of_spin_moments_μB": {"V": 1.36}}, "list_of_orders": [{"order": "the ground state's order (spins opposed in none of the V–V pairs at 3.08 Å, all at 7.65 Å and all at 8.40 Å)", "energy_meV_per_magnetic_atom": -1.4}, {"order": "spins opposed in none of the V–V pairs at 3.08 Å, all at 7.65 Å and none at 8.40 Å", "energy_meV_per_magnetic_atom": -1.3}, {"order": "spins opposed in none of the V–V pairs at 3.08 Å, none at 7.65 Å and half at 8.40 Å", "energy_meV_per_magnetic_atom": -0.2}, {"order": "parallel spins", "energy_meV_per_magnetic_atom": 0}, {"order": "spins opposed in all of the V–V pairs at 3.08 Å, all at 7.65 Å and all at 8.40 Å", "energy_meV_per_magnetic_atom": 92}]}, "ground_state": {"method": "r²SCAN+rVV10", "program": "dft", "energy_above_hull_meV_per_atom": 56}, "notes_on_the_results": {"notes": ["By their coarse meshes of k-points, the list's energies can be several meV off.", "The crystal's relaxation moved far from the starting structure.", "Spins are parallel out to 7.01 Å, and opposed in all of the V–V pairs at 7.64 Å and in all at 7.86 Å. The spins form alternating (0 1 −1) layers, 6.7 Å apart.", "This is the lowest state found from 23 collinear starts. The list's distances and energies, per V, are from rougher runs with fewer k-points, on the structure relaxed from parallel spins. With the two compared states relaxed and with the full k-points, this state lies 1.2 meV per V below parallel spins. The list leaves out further states, from +0.6 up. In the list, the state at +92 is a metal."]}}